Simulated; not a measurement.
{"material": "P-62m TaN(11-20) on I-42m Cu₂CdGeTe₄(001)", "family": "metals on semiconductors and insulators", "design": {"substrate": "Cu2CdGeTe4", "film": "TaN", "fit": 1}, "method": "One abrupt interface between two stoichiometric slabs in vacuum, at 0 K, with the film strained to the substrate. Indices are on the axes of each space group's standard setting. Each crystal was relaxed beforehand in r²SCAN+rVV10 in VASP. The learned potential PET-MAD ranked its faces and endings, and with D3 chose the arrangement, and but for magnetic metals and some other magnets set the film's thinning and inner displacements and each slab's far face, which DFT holds as they are. r²SCAN+rVV10 in our DFT code (PAW, 480 eV, dipole correction) relaxed up to 6 Å on each side of the interface, and the same atoms of each slab alone, for up to three pairs of endings. The values are those of the pair with the highest work of separation less the cost of its two cuts, which is the potential's less what the bare slabs gain in DFT. That pair's bare film is then compared, by its shape, with a table, made once beforehand, of the substrates that this library's calculations relaxed for the same cut of its face. Here the most like of them lies clearly above the lowest in a cell that tiles this one, of those with no more paired anions. So the film is also started from that lowest slab, strained to fit, and relaxed and run in the same way as the search's. It ends 0.55 J/m² lower, so the work of separation, the film's bare levels and the dipole are that film's. Band edges are those of the unstrained bulk crystals in HSE06, plus any spin–orbit shift, lined up by the atoms' potentials in each slab's middle, and followed to the interface along any field there. The spin–orbit shifts of Cu₂CdGeTe₄ are HSE06's own, on that build. They're how far the whole zone's edges move, against the mean potential, when the coupling is turned on.", "check_against_measurements": {"summary": "The barriers were compared with published measurements on 249 pairs, whatever face was measured and with a pair's two barriers related by its measured gap, and were 0.45 eV off for electrons and 0.53 for holes (root mean square), with the largest misses on wide gaps. Their differences between two substrates under one metal beat predicting none, though for electrons only narrowly without the gaps of over 5 eV, but those between two metals on one substrate didn't: they were 0.44 eV off against 0.38, though 70% of those measured at 0.2 eV or more had the right sign. The works were compared with those of 62 pairs, mostly from liquid drops on ceramics or glass and then raised by 28% (the median by which the solid metals' calculated surface energies exceed their liquids' measured surface tensions), and were 0.76 J/m² too high on average, most of all on nitrides, SiC and diamond, and their differences were worse than predicting none (1.04 against 0.54 J/m²). The dipole is unchecked. Where two metals' barriers were calculated to differ by 0.65 eV or more, the measured difference was typically a third of that, so a ranking of metals is the calculation's, and may not hold in real contacts. The 25 electron barriers that were calculated at 0.6 eV or less, with 1.5 eV or more for holes, were 0.5 eV too low on average. About a fifth of the library was added after this comparison: most of its magnets, ordered alloys and semimetals, every crystal of over 24 atoms, and those with Pr, Nd or a noble gas. Eleven electron barriers with those metals, seven of them Cr's, were then 0.77 eV off, or 0.43 without Cr on BN, which was 2.2 eV too low. Three more were stopped unfinished.", "properties": {"electron barrier": {"bar": "missed, with an error in a change of substrate of 0.63 eV, against a bar of 0.40 and 1.31 for predicting no change", "least_change_taken_as_resolved": "0.65 eV"}, "hole barrier": {"bar": "missed, with an error in a change of substrate of 0.80 eV, against a bar of 0.40 and 1.71 for predicting no change", "least_change_taken_as_resolved": "0.8 eV"}}, "failed": {"a barrier's change between two metals on one substrate": "an error of 0.44 eV, against a bar of 0.40 and 0.38 for predicting no change", "work of separation": "an error in a change of 1.04 J/m², against a bar of 0.45 and 0.54 for predicting no change"}}, "known_limit": "Against measurements of liquid metals on crystals with a gap, this method's works of separation did worse than predicting no change. They are those of ideal, clean faces, and can be many times the measured ones, above all on diamond, SiC and nitrides. Our DFT code often warns that a k-mesh, which is shifted off Γ, lacks the crystal's symmetry. For 107 bulk crystals with that warning, the HSE06 gaps were within 0.1 eV of VASP's. Its effect on the slabs is untested.", "warnings": ["Nothing tests how far the two crystals would react in time, or whether this interface could be grown. Other faces, endings or oxygen contents can give very different values."], "caution": "Some of these results are doubtful; see the notes after them.", "substrate": {"formula": "Cu2CdGeTe4", "space_group": "I-42m", "lattice_lengths_A": [6.153, 6.153, 11.938], "face": "(001)", "cells_in_the_ending": 1, "outer_planes_before_relaxing": "Cu, Te₂ at 1.3 Å, CdGe at 3.0 Å (the cut goes through a plane of Cu₂, and leaves it partly filled, with Cu)", "on_the_relaxed_bare_face": "each element's outermost atom lies at a depth of 0.0 Å for Cu, 0.0 Å for Te, 1.7 Å for Cd and 1.8 Å for Ge", "hse06_gap_eV": 0.45, "r2scan_rvv10_gap_without_spin_orbit_coupling_eV": 0.16, "spin_orbit_coupling_included": true, "bare_ionisation_energy_eV": 4.79, "bare_electron_affinity_eV": 4.34}, "film": {"formula": "TaN", "space_group": "P-62m", "lattice_lengths_A": [5.193, 5.193, 2.905], "face": "(11-20)", "cells_in_the_ending": 1, "outer_planes_before_relaxing": "N₂, N at 0.5 Å, Ta₃ at 1.0 Å, N₂ at 2.6 Å", "on_the_relaxed_bare_face": "each element's outermost atom lies at a depth of 0.0 Å for N and 0.6 Å for Ta", "note": "The lattice lengths are the unstrained crystal's, and the bare levels the strained film's.", "bare_work_function_eV": 5.09}, "fit": "3 cells of TaN(11-20) on 2 of Cu₂CdGeTe₄(001), with [0001] along [110], in 75.7 Å² and 154 atoms; the film is strained by −0.2% and −3.3% in the plane and +1.6% along its normal", "values": {"electron_barrier_eV": null, "hole_barrier_eV": null, "work_of_separation_J_per_m2": null, "shortest_distance_across_A": 1.92, "interface_dipole_eV": null}, "standard_errors": {"electron_barrier_eV": null, "hole_barrier_eV": null, "interface_dipole_eV": null}, "definitions": {"electron_barrier_eV": "The substrate's conduction edge less the Fermi level.", "hole_barrier_eV": "The Fermi level less the substrate's valence edge.", "work_of_separation_J_per_m2": "The energy to part the interface into two relaxed slabs, with the film still strained.", "shortest_distance_across_A": "The shortest distance between an atom of the substrate and one of the film.", "interface_dipole_eV": "How far joining raises the film's levels against the substrate's, from where a common vacuum level puts them.", "standard_errors": "Rough allowances for tied endings, a field in a slab, charge in r²SCAN's bands or a semimetal's gap on the k-mesh. They aren't statistical, and leave out the method's own error."}, "search": ["Cu₂CdGeTe₄ ends, before relaxing and in one cell of its face, in Cu, Te₂ at 1.3 Å, CdGe at 3.0 Å (the cut goes through a plane of Cu₂, and leaves it partly filled, with Cu)", "TaN ends, before relaxing and in one cell of its face, in N₂, N at 0.5 Å, Ta₃ at 1.0 Å, N₂ at 2.6 Å"], "other_endings": [], "bonding": "shortest distance across 1.92 Å (N–Cu, the film's atom first); contacts within 1.17 times their covalent radii and 0.7 Å of both atoms' shortest: N–Cu 4.0 per nm² at 1.92–2.07 Å, Ta–Cu 1.3 per nm² at 2.75 Å", "structure": {"cell_A": [[6.153, 6.153, 0.0], [-6.153, 6.153, 0.0], [0.0, 0.0, 50.4]], "symbols": "Cu Te Te Cd Ge Te Te Cu Cu Te Te Cd Ge Te Te Cu Cu Te Te Cd Ge Te Te Cu Cu Te Te Cd Ge Te Te Cu Cu Te Te Cd Ge Te Te Cu Cu Te Te Cd Ge Te Te Cu Cu Te Te Cd Ge Te Te Cu Cu Te Te Cd Ge Te Te Cu Ta Ta Ta N N N Ta Ta Ta N N N Ta Ta Ta N N N Ta Ta Ta N N N Ta Ta Ta N N N Ta Ta Ta N N N Ta Ta Ta N N N Ta Ta Ta N N N Ta Ta Ta N N N Ta Ta Ta N N N Ta Ta Ta N N N Ta Ta Ta N N N Ta Ta Ta N N N Ta Ta Ta N N N Ta Ta Ta N N N", "substrate_atoms": 64, "positions_from_the_learned_potential_A": [[-3.07, 6.18, 7.38], [1.26, 4.59, 7.42], [-1.23, 7.74, 7.42], [-3.08, 9.22, 8.99], [6.15, 6.15, 9.11], [4.67, 4.69, 10.72], [-4.68, 7.61, 10.72], [0.0, 3.08, 12.05], [-3.08, 6.15, 12.05], [-1.63, 7.78, 13.39], [1.63, 4.53, 13.39], [0.0, 0.0, 15.03], [3.08, 3.08, 15.03], [1.63, 1.63, 16.68], [4.53, 4.53, 16.68], [-3.08, 6.15, 18.02], [0.0, 3.08, 18.02], [1.45, 4.7, 19.36], [-1.45, 7.6, 19.36], [3.08, 3.08, 21.0], [0.0, 0.0, 21.0], [4.7, 4.7, 22.65], [1.45, 1.45, 22.65], [0.0, 3.08, 23.99], [-3.08, 6.15, 23.99], [-1.65, 7.78, 25.32], [1.64, 4.51, 25.31], [6.08, 6.12, 27.14], [2.99, 3.01, 26.99], [1.53, 1.67, 28.7], [-1.72, 10.53, 28.66], [0.12, 9.02, 29.45], [3.08, 6.18, 7.38], [1.26, 10.75, 7.42], [-1.23, 1.58, 7.42], [3.07, 9.22, 8.99], [-0.0, 6.15, 9.11], [-1.48, 4.69, 10.72], [1.47, 7.61, 10.72], [0.0, 9.23, 12.05], [3.08, 6.15, 12.05], [-1.63, 1.63, 13.39], [-4.53, 4.53, 13.39], [0.0, 6.15, 15.03], [-3.08, 3.08, 15.03], [1.63, 7.78, 16.68], [-1.63, 4.53, 16.68], [3.08, 6.15, 18.02], [0.0, 9.23, 18.02], [-4.7, 4.7, 19.36], [-1.45, 1.45, 19.36], [-3.08, 3.08, 21.0], [0.0, 6.15, 21.0], [-1.45, 4.7, 22.65], [1.45, 7.6, 22.65], [0.0, 9.23, 23.99], [3.08, 6.15, 23.99], [-1.58, 1.6, 25.3], [-4.57, 4.57, 25.34], [0.05, 6.2, 26.97], [-3.0, 3.14, 26.88], [1.97, 7.63, 28.43], [-1.78, 4.76, 28.5], [-0.17, 3.35, 29.86], [1.75, 7.61, 43.02], [2.73, 4.57, 42.71], [-1.29, 8.59, 42.71], [-1.33, 10.69, 42.7], [2.84, 6.51, 41.76], [0.66, 8.7, 41.76], [-1.32, 10.68, 40.37], [-0.3, 7.61, 40.16], [1.76, 5.55, 40.16], [1.75, 7.6, 39.6], [-0.17, 9.52, 39.2], [3.67, 5.68, 39.2], [1.76, 7.6, 37.6], [2.78, 4.53, 37.57], [-1.31, 8.62, 37.57], [-1.32, 10.68, 37.01], [2.95, 6.39, 36.51], [0.56, 8.81, 36.51], [-1.31, 10.67, 34.96], [-0.3, 7.61, 34.93], [1.77, 5.54, 34.93], [1.76, 7.6, 34.33], [-0.11, 9.47, 33.88], [3.64, 5.72, 33.9], [1.76, 7.61, 32.28], [2.76, 4.56, 32.21], [-1.3, 8.6, 32.25], [-1.31, 10.7, 31.79], [2.96, 6.41, 31.36], [0.54, 8.82, 31.3], [-0.3, 5.55, 43.02], [0.68, 2.52, 42.71], [-3.34, 6.54, 42.71], [-3.38, 8.63, 42.7], [0.79, 4.46, 41.76], [-1.4, 6.65, 41.76], [-3.38, 8.63, 40.37], [-2.35, 5.56, 40.16], [-0.29, 3.5, 40.16], [-0.3, 5.55, 39.6], [-2.22, 7.47, 39.2], [1.62, 3.63, 39.2], [-0.29, 5.55, 37.6], [0.73, 2.48, 37.57], [-3.36, 6.57, 37.57], [-3.37, 8.63, 37.01], [0.9, 4.34, 36.51], [-1.49, 6.76, 36.51], [-3.37, 8.63, 34.96], [-2.35, 5.56, 34.93], [-0.29, 3.49, 34.93], [-0.3, 5.55, 34.32], [-2.18, 7.43, 33.88], [1.59, 3.68, 33.87], [-0.29, 5.55, 32.25], [0.74, 2.47, 32.25], [-3.32, 6.54, 32.21], [-3.35, 8.64, 31.76], [0.91, 4.35, 31.27], [-1.48, 6.75, 31.33], [-2.35, 3.5, 43.02], [4.78, 6.62, 42.71], [0.76, 10.64, 42.71], [-5.43, 6.58, 42.7], [-1.26, 2.41, 41.76], [-3.45, 4.6, 41.76], [-5.43, 6.58, 40.37], [1.75, 9.66, 40.16], [3.81, 7.6, 40.16], [-2.35, 3.5, 39.6], [-4.27, 5.42, 39.2], [-0.43, 1.58, 39.2], [-2.34, 3.5, 37.6], [4.83, 6.58, 37.57], [0.74, 10.67, 37.57], [-5.42, 6.58, 37.01], [-1.15, 2.29, 36.51], [-3.54, 4.71, 36.51], [-5.42, 6.58, 34.97], [1.76, 9.66, 34.93], [3.82, 7.59, 34.93], [-2.34, 3.51, 34.32], [-4.22, 5.39, 33.89], [-0.47, 1.62, 33.87], [-2.33, 3.5, 32.26], [4.81, 6.61, 32.23], [0.77, 10.67, 32.25], [-5.42, 6.57, 31.73], [-1.13, 2.29, 31.28], [-3.55, 4.68, 31.35]], "relaxed_positions_A": [[-3.07, 6.18, 7.38], [1.26, 4.59, 7.42], [-1.23, 7.74, 7.42], [-3.08, 9.22, 8.99], [6.15, 6.15, 9.11], [4.67, 4.69, 10.72], [-4.68, 7.61, 10.72], [0.0, 3.08, 12.05], [-3.08, 6.15, 12.05], [-1.63, 7.78, 13.39], [1.63, 4.53, 13.39], [0.0, 0.0, 15.03], [3.08, 3.08, 15.03], [1.63, 1.63, 16.68], [4.53, 4.53, 16.68], [-3.08, 6.15, 18.02], [0.0, 3.08, 18.02], [1.45, 4.7, 19.36], [-1.45, 7.6, 19.36], [3.08, 3.08, 21.0], [0.0, 0.0, 21.0], [4.7, 4.7, 22.65], [1.45, 1.45, 22.65], [0.0, 3.08, 23.99], [-3.08, 6.15, 23.99], [-1.64, 7.77, 25.3], [1.62, 4.53, 25.29], [6.08, 6.11, 27.12], [2.99, 3.01, 26.95], [1.49, 1.71, 28.67], [-1.69, 10.5, 28.64], [0.11, 8.98, 29.49], [3.08, 6.18, 7.38], [1.26, 10.75, 7.42], [-1.23, 1.58, 7.42], [3.07, 9.22, 8.99], [-0.0, 6.15, 9.11], [-1.48, 4.69, 10.72], [1.47, 7.61, 10.72], [0.0, 9.23, 12.05], [3.08, 6.15, 12.05], [-1.63, 1.63, 13.39], [-4.53, 4.53, 13.39], [0.0, 6.15, 15.03], [-3.08, 3.08, 15.03], [1.63, 7.78, 16.68], [-1.63, 4.53, 16.68], [3.08, 6.15, 18.02], [0.0, 9.23, 18.02], [-4.7, 4.7, 19.36], [-1.45, 1.45, 19.36], [-3.08, 3.08, 21.0], [0.0, 6.15, 21.0], [-1.45, 4.7, 22.65], [1.45, 7.6, 22.65], [0.0, 9.23, 23.99], [3.08, 6.15, 23.99], [-1.58, 1.6, 25.3], [-4.57, 4.57, 25.32], [0.04, 6.2, 26.97], [-3.01, 3.14, 26.87], [1.98, 7.61, 28.44], [-1.82, 4.78, 28.51], [-0.17, 3.38, 29.84], [1.76, 7.61, 43.03], [2.74, 4.58, 42.73], [-1.28, 8.6, 42.72], [-1.32, 10.69, 42.71], [2.85, 6.52, 41.78], [0.67, 8.71, 41.77], [-1.31, 10.69, 40.38], [-0.29, 7.62, 40.17], [1.77, 5.56, 40.17], [1.76, 7.61, 39.61], [-0.16, 9.53, 39.21], [3.68, 5.69, 39.21], [1.77, 7.61, 37.61], [2.79, 4.54, 37.58], [-1.3, 8.63, 37.58], [-1.31, 10.69, 37.02], [2.96, 6.4, 36.52], [0.57, 8.82, 36.52], [-1.31, 10.68, 34.96], [-0.29, 7.62, 34.94], [1.78, 5.55, 34.94], [1.77, 7.61, 34.39], [-0.09, 9.47, 33.91], [3.63, 5.74, 33.92], [1.77, 7.61, 32.34], [2.76, 4.56, 32.25], [-1.3, 8.6, 32.27], [-1.31, 10.71, 31.8], [2.95, 6.42, 31.39], [0.56, 8.81, 31.35], [-0.29, 5.56, 43.03], [0.69, 2.53, 42.73], [-3.33, 6.55, 42.72], [-3.37, 8.64, 42.71], [0.8, 4.47, 41.78], [-1.39, 6.66, 41.77], [-3.37, 8.64, 40.38], [-2.34, 5.56, 40.17], [-0.28, 3.51, 40.17], [-0.29, 5.56, 39.61], [-2.21, 7.48, 39.21], [1.63, 3.64, 39.21], [-0.28, 5.56, 37.61], [0.74, 2.49, 37.58], [-3.35, 6.58, 37.58], [-3.36, 8.63, 37.02], [0.91, 4.35, 36.52], [-1.48, 6.77, 36.52], [-3.36, 8.64, 34.96], [-2.34, 5.57, 34.94], [-0.28, 3.5, 34.94], [-0.28, 5.56, 34.39], [-2.15, 7.43, 33.91], [1.58, 3.69, 33.91], [-0.29, 5.55, 32.33], [0.73, 2.49, 32.28], [-3.32, 6.55, 32.24], [-3.34, 8.64, 31.77], [0.9, 4.36, 31.33], [-1.46, 6.75, 31.36], [-2.35, 3.51, 43.03], [4.79, 6.63, 42.73], [0.77, 10.65, 42.72], [-5.42, 6.59, 42.71], [-1.25, 2.42, 41.78], [-3.44, 4.6, 41.77], [-5.42, 6.59, 40.38], [1.76, 9.67, 40.17], [3.82, 7.61, 40.17], [-2.34, 3.51, 39.61], [-4.26, 5.43, 39.21], [-0.42, 1.59, 39.21], [-2.33, 3.51, 37.61], [4.84, 6.59, 37.58], [0.75, 10.68, 37.58], [-5.41, 6.58, 37.02], [-1.14, 2.3, 36.52], [-3.53, 4.72, 36.52], [-5.41, 6.59, 34.96], [1.76, 9.67, 34.94], [3.83, 7.6, 34.94], [-2.33, 3.51, 34.39], [-4.2, 5.38, 33.92], [-0.47, 1.64, 33.91], [-2.33, 3.51, 32.33], [4.81, 6.61, 32.26], [0.78, 10.67, 32.27], [-5.42, 6.57, 31.76], [-1.13, 2.32, 31.33], [-3.53, 4.69, 31.38]], "largest_force_eV_per_A": 0.042}, "notes_on_the_results": {"warnings": ["Cu₂CdGeTe₄'s bare levels, and so the dipole, are those of its partly filled plane, and may be far from a real surface's. So may the line-up, where the crystals hardly bond.", "The Fermi level has reached r²SCAN's own valence band, whose carriers hold it back, so the barriers are less sure. The edges are read just behind the relaxed atoms.", "Alone, the slab of Cu₂CdGeTe₄ has rearranged, moving an atom of Cu by 1.3 Å. Its bare levels are that slab's, and the work is measured against it.", "Alone, the slab of TaN has rearranged, moving an atom of Ta by 1.5 Å. Its bare levels are that slab's, and the work is measured against it.", "The joined cell is the search's own, and wasn't started again from the lower bare film, so it may not be the lowest. A lower one would have a higher work, and could have another line-up and dipole.", "The comparison with measurements had each search's own bare slabs and joined cell, so it doesn't test a work that is found this way.", "The comparison with measurements had no search of the whole zone, and took every spin–orbit shift from r²SCAN, so it doesn't test how the edges of Cu₂CdGeTe₄ are found here."], "why_null": "Values of work_of_separation_J_per_m2, electron_barrier_eV, hole_barrier_eV and interface_dipole_eV that aren't known to be sound are left out."}, "run_times": ["structure search with the learned potential PET-MAD and D3 (154 atoms): 292 s on 16 vCPUs (AMD EPYC).", "r²SCAN+rVV10 potentials and edges of a bulk crystal in our DFT code (8 atoms): 7 s on 16 vCPUs (AMD EPYC).", "HSE06 band edges of a bulk crystal in our DFT code (8 atoms): 37 s on 16 vCPUs (AMD EPYC).", "r²SCAN+rVV10 relaxation of a slab in our DFT code, 3 runs (64 to 154 atoms): 55 to 460 s each on 16 vCPUs (AMD EPYC, Intel Xeon).", "r²SCAN+rVV10 single point of a slab in our DFT code, 3 runs (64 to 154 atoms): 62 to 604 s each on 16 vCPUs (AMD EPYC, Intel Xeon).", "r²SCAN+rVV10 relaxation of the film that starts from the table's slab in our DFT code (90 atoms): 180 s on 16 vCPUs (Intel Xeon).", "r²SCAN+rVV10 single point of the film that starts from the table's slab in our DFT code (90 atoms): 61 s on 16 vCPUs (Intel Xeon).", "HSE06 band edges of Cu₂CdGeTe₄, at listed points and over the zone, in our DFT code (8 atoms): 32 s on 16 vCPUs (AMD EPYC).", "HSE06 band edges of Cu₂CdGeTe₄ over the zone, without and with spin–orbit coupling, each started from r²SCAN, in our DFT code (8 atoms): 765 s on 16 vCPUs (Intel Xeon)."]}